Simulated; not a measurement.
{"formula": "Ta2V3Pt", "space_group": "P6_3/mmc", "property": "plasma frequency and Fermi velocity", "method": {"name": "r²SCAN", "program": "The DFT code and BoltzTraP2 26.3.1", "known_error": "In our tests on 28 metals, its plasma frequencies missed the measured ones by 13% in the median and were mostly too high, most of all in the magnets Fe and FeSn, at 1.7 and 2.6 times the measured."}, "notes": ["BoltzTraP2 interpolated the bands from 1596 irreducible k-points. The sums over the Fermi surface are at 300 K, without spin–orbit coupling. The plasma frequency is Drude's, unscreened. All electrons are taken to have one mean free path λ, which isn't calculated. Correlations that make electrons heavier are left out."], "structure": {"cell": {"a": 4.993, "c": 8.416}, "sites": [["Ta", "4f", "1/3", "2/3", 0.0595], ["V", "6h", 0.8254, 0.6508, 0.25], ["Pt", "2a", 0, 0, 0]], "relaxed_in": "r²SCAN", "starting_structure": "a guess, made by putting other elements into another crystal's structure, and relaxing or resizing it with learned potentials"}, "values": {"plasma_frequency_eV": 3.21, "rms_fermi_velocity_1e5_m_per_s": 2.75, "resistivity_times_mean_free_path_1e-16_ohm_m2": 13.9, "lowest_plasma_frequency_eV": 2.8, "highest_plasma_frequency_eV": 3.9, "resistivity_times_mean_free_path_along_best_axis_1e-16_ohm_m2": 9.77, "resistivity_times_mean_free_path_along_worst_axis_1e-16_ohm_m2": 17.6}, "ground_state": {"method": "r²SCAN", "program": "dft", "energy_above_hull_meV_per_atom": 0, "magnetic_order": "none"}, "notes_on_the_results": {"notes": ["The plasma frequency is 2.80 eV in the ab plane and 3.90 along c, with a root mean square of 3.21. On their own k-mesh, these sums have 0.79 states per eV and atom at the Fermi level.", "The resistivity times λ is 17.6 × 10⁻¹⁶ Ω m² in the ab plane and 9.77 along c, with a harmonic mean of 13.9."]}, "run_times": {"this_property": ["r²SCAN single point with band energies (12 atoms, 320 k-points, bands at 56 k-points): 19 s on 4 vCPUs (AMD EPYC).", "r²SCAN single point with band energies, 9 runs (12 atoms, 320 k-points): from 9 s (bands at 105 k-points) to 31 s (bands at 798 k-points) on 16 vCPUs (AMD EPYC), summing to 3.0 min.", "BoltzTraP2, band interpolation and Boltzmann transport, 5 runs (12 atoms, 8 bands): from 4 s (240 irreducible k-points) to 26 s (1,596 irreducible k-points) on 4 vCPUs (AMD EPYC), summing to 48 s.", "Together these used 53 vCPU-minutes."]}}